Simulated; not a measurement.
{"series": "Local modes of Li_Ga(-2) across hosts", "what_changes": "the host", "about": "These values are gathered from the members' own records, and the series may have further members that aren't given here. A pair of members is compared in the methods that have both. The methods disagree on it if two put it in opposite orders, each by more than any stated margin, and it's otherwise too close to tell if one is within that margin. Signs are counted likewise. A percentage is null where the mean size is within the margin. Agreement between methods doesn't show that they're right.", "quantities": [{"quantity": "the harmonic wavenumber of the highest local vibrational mode of the defect's light atoms and their neighbours, in cm⁻¹", "methods_and_checks": ["Plane-wave PAW DFT in VASP, by finite displacements, in cells of 64 to 224 sites. Each method relaxes the defect itself, on one fixed lattice. A mode counts as local only outside the host's phonon bands, so a defect with none may still vibrate faster than one whose mode lies in a gap between them. Another method's value is for the mode that is highest in r²SCAN, though it may not be that method's own highest. It's r²SCAN's value times their ratio, which may be from a smaller cell or fewer k-points. A small v is a vacancy. For modes of heavier atoms, r²SCAN passed a check against 45 measured lines in semiconductors, with none in an oxide. It found no mode for one. Its harmonic values of the rest were 2.0% off on average and 9% at worst, and its changes between defects in one host were 8% off, with the right sign in 269 of the 270 that were over 3%. HSE06 was about 2% off, and PBEsol and RPBE 3 to 4% too low."], "members": [{"member": "wurtzite GaN", "note": "In r²SCAN it lies 2% above the host's phonon bands, but so near them that the longest longitudinal optical waves, which the cell lacks, may reach it. It's mostly a motion of the atoms about the light ones.", "r²SCAN": 759.0, "HSE06": 763.0, "PBEsol": 734.0, "RPBE": 738.0}, {"member": "zinc-blende GaAs", "note": "In r²SCAN it lies 58% above the host's phonon bands. The light atom with the largest share is Li (93%), which is nearest to As at 2.41 Å and As at 2.41 Å.", "r²SCAN": 450.0, "HSE06": 454.0, "PBEsol": 448.0, "RPBE": 471.0}, {"member": "β-Ga₂O₃", "note": "In r²SCAN no such mode was found."}], "agreement": {"margin": 10.0, "all methods": {"on_each_member's_sign": {"agree": 2, "disagree": 0}, "on_each_pair's_order": {"agree": 1, "disagree": 0}}, "HSE06 against r²SCAN": {"on_each_member's_sign": {"agree": 2, "disagree": 0}, "on_each_pair's_order": {"agree": 1, "disagree": 0}, "mean_difference": 4.0, "mean_absolute_difference_as_percent_of_the_mean_size": 0.7, "mean_absolute_difference_in_changes_between_members_as_percent_of_their_mean_size": 0.0}, "PBEsol against r²SCAN": {"on_each_member's_sign": {"agree": 2, "disagree": 0}, "on_each_pair's_order": {"agree": 1, "disagree": 0}, "mean_difference": -13.5, "mean_absolute_difference_as_percent_of_the_mean_size": 2.2, "mean_absolute_difference_in_changes_between_members_as_percent_of_their_mean_size": 7.4}, "RPBE against r²SCAN": {"on_each_member's_sign": {"agree": 2, "disagree": 0}, "on_each_pair's_order": {"agree": 1, "disagree": 0}, "mean_difference": 0.0, "mean_absolute_difference_as_percent_of_the_mean_size": 3.5, "mean_absolute_difference_in_changes_between_members_as_percent_of_their_mean_size": 13.6}}}]}